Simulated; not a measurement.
{"material": "amorphous Si₄₅Y₂₆Mg₂₀Ti₉ oxide", "family": "silicate, aluminate and oxynitride glasses", "design": {"Al": 0, "Mg": 20, "Sr": 0, "La": 0, "Y": 26, "Sc": 0, "Ta": 0, "Ti": 9, "nitrogen": 0}, "nominal_atomic_percent": {"Si": 16.85, "Y": 9.74, "Mg": 7.49, "Ti": 3.37, "O": 62.55}, "method": "One small cell of this glass, which a learned potential quenched from the melt. r²SCAN in the DFT code relaxed the atoms without spin, in a cell whose volume the potential had set, and HSE06 was run on the result. A gap lies between a cell's highest filled and lowest empty levels at Γ, so tail and defect states count. The formation energy is from the elements' crystals and O₂ and N₂ molecules, with no correction. The quench is many orders of magnitude faster than any real melt's, and the glass has no hydrogen or pores, so a deposited film may be denser or lighter. This composition may crystallise or unmix when it is really melted.", "check_against_measurements": "None of these values has been checked against measurements.", "atoms_in_the_cell": {"Mg": 6, "O": 50, "Si": 14, "Ti": 2, "Y": 8}, "shows_crystalline_order": false, "formation_energy_ev_per_atom": -3.166, "r2scan_gap_ev": 2.673, "hse06_gap_ev": 3.958, "relaxation": {"converged": true, "steps": 5, "energy_change_ev": -0.117, "largest_force_left_ev_per_angstrom": 0.057}, "structure_from_the_learned_potential": {"cubic_cell_side_angstrom": 10.179, "positions_angstrom": {"Mg": [[5.4, 2.413, 1.817], [9.839, 6.939, 2.191], [1.574, 1.903, 4.827], [6.82, 4.951, 6.893], [2.785, 1.361, 0.514], [8.232, 3.127, 9.09]], "O": [[9.055, 1.564, 6.481], [6.86, 1.781, 8.607], [3.188, 7.707, 0.85], [4.877, 0.333, 7.912], [4.373, 2.888, 8.896], [3.884, 7.776, 3.497], [4.914, 5.348, 6.176], [3.303, 8.581, 6.471], [1.592, 7.163, 8.063], [2.692, 0.093, 2.048], [3.164, 3.661, 5.244], [9.366, 3.91, 7.616], [6.432, 3.886, 1.127], [0.706, 0.332, 3.85], [0.673, 8.387, 5.878], [4.715, 5.348, 9.736], [4.886, 0.903, 0.249], [0.145, 9.807, 1.373], [3.509, 2.978, 1.58], [5.177, 2.08, 6.112], [7.163, 6.853, 6.498], [8.739, 2.615, 2.524], [1.085, 3.524, 2.152], [0.34, 3.313, 5.191], [1.406, 8.001, 2.801], [2.242, 0.998, 6.718], [2.515, 9.833, 9.18], [9.481, 3.846, 0.224], [9.184, 5.136, 2.59], [8.277, 8.149, 2.294], [2.737, 5.579, 2.423], [6.466, 6.534, 3.397], [8.121, 9.224, 7.215], [8.379, 9.952, 4.846], [5.381, 9.601, 5.27], [3.55, 1.271, 4.446], [7.032, 4.686, 8.828], [6.898, 6.37, 0.781], [5.779, 8.546, 1.569], [2.44, 6.254, 5.728], [5.324, 3.311, 3.691], [7.804, 3.759, 5.553], [2.875, 4.662, 7.744], [0.258, 10.114, 8.012], [6.396, 0.941, 2.735], [8.997, 7.19, 8.524], [0.404, 6.66, 0.462], [2.323, 4.526, 10.153], [1.646, 2.047, 9.213], [6.291, 8.027, 8.657]], "Si": [[9.675, 3.758, 1.83], [6.289, 5.074, 0.025], [1.652, 0.765, 8.269], [1.267, 9.688, 2.562], [2.867, 7.223, 2.339], [3.607, 4.301, 9.149], [9.272, 3.182, 6.151], [5.31, 1.547, 8.975], [1.946, 7.613, 6.555], [2.461, 4.188, 1.606], [7.641, 7.74, 7.811], [6.851, 7.414, 2.04], [4.407, 2.654, 4.815], [3.332, 4.972, 6.209]], "Ti": [[9.625, 9.776, 6.181], [3.942, 0.191, 6.255]], "Y": [[5.315, 7.321, 5.207], [4.626, 8.745, 9.77], [4.702, 9.865, 3.007], [8.49, 0.347, 2.76], [0.301, 5.365, 8.948], [6.958, 0.796, 6.393], [7.281, 4.318, 3.403], [0.588, 8.495, 9.63]]}}, "structure_relaxed_by_dft": {"cubic_cell_side_angstrom": 10.179, "positions_angstrom": {"Mg": [[5.394, 2.427, 1.821], [9.83, 6.941, 2.212], [1.58, 1.928, 4.815], [6.842, 4.935, 6.912], [2.771, 1.36, 0.506], [8.241, 3.131, 9.073]], "O": [[9.063, 1.548, 6.513], [6.855, 1.783, 8.605], [3.151, 7.711, 0.846], [4.868, 0.341, 7.906], [4.385, 2.907, 8.903], [3.899, 7.747, 3.484], [4.921, 5.349, 6.157], [3.279, 8.589, 6.433], [1.6, 7.171, 8.061], [2.71, 0.095, 2.055], [3.149, 3.659, 5.255], [9.343, 3.934, 7.601], [6.435, 3.891, 1.142], [0.724, 0.339, 3.861], [0.64, 8.347, 5.87], [4.728, 5.352, 9.744], [4.885, 0.915, 0.236], [0.169, 9.826, 1.378], [3.504, 2.976, 1.588], [5.157, 2.082, 6.132], [7.163, 6.836, 6.519], [8.737, 2.619, 2.5], [1.076, 3.524, 2.121], [0.316, 3.298, 5.195], [1.406, 8.01, 2.803], [2.273, 1.007, 6.728], [2.532, 9.84, 9.206], [9.464, 3.859, 0.214], [9.175, 5.135, 2.587], [8.269, 8.169, 2.261], [2.721, 5.578, 2.414], [6.504, 6.539, 3.386], [8.118, 9.215, 7.195], [8.381, 9.981, 4.841], [5.377, 9.594, 5.256], [3.551, 1.27, 4.462], [7.031, 4.679, 8.836], [6.912, 6.373, 0.766], [5.749, 8.533, 1.582], [2.446, 6.254, 5.729], [5.318, 3.303, 3.71], [7.777, 3.695, 5.561], [2.898, 4.672, 7.737], [0.302, 10.077, 7.986], [6.388, 0.938, 2.711], [8.982, 7.189, 8.551], [0.405, 6.647, 0.492], [2.331, 4.533, 10.144], [1.626, 2.026, 9.206], [6.298, 8.056, 8.661]], "Si": [[9.666, 3.77, 1.816], [6.298, 5.069, 0.035], [1.671, 0.747, 8.274], [1.277, 9.702, 2.571], [2.854, 7.22, 2.34], [3.621, 4.32, 9.148], [9.264, 3.164, 6.165], [5.302, 1.561, 8.972], [1.933, 7.611, 6.551], [2.451, 4.194, 1.594], [7.645, 7.732, 7.822], [6.851, 7.421, 2.01], [4.4, 2.658, 4.832], [3.34, 4.98, 6.204]], "Ti": [[9.62, 9.742, 6.19], [3.939, 0.194, 6.271]], "Y": [[5.357, 7.312, 5.183], [4.597, 8.733, 9.778], [4.693, 9.866, 3.023], [8.494, 0.348, 2.747], [0.282, 5.385, 8.974], [6.968, 0.825, 6.376], [7.294, 4.312, 3.404], [0.63, 8.486, 9.658]]}}, "run_times": ["a learned potential's quench at 7 K/ps in LAMMPS, 4 melts to a run, 4 runs (398 to 403 atoms): 3,920 to 4,478 s each on 4 vCPUs (AMD EPYC).", "a learned potential's quench of 6 small cells in LAMMPS (80 atoms): 271 s on 4 vCPUs (AMD EPYC).", "r²SCAN relaxation, 6 runs (80 to 83 atoms): 29 to 85 s each on 16 vCPUs (AMD EPYC, Intel Xeon).", "r²SCAN single point, 6 runs (80 to 83 atoms): 6 to 9 s each on 16 vCPUs (AMD EPYC, Intel Xeon).", "HSE06 single point, 6 runs (80 to 83 atoms): 14 to 29 s each on 16 vCPUs (AMD EPYC, Intel Xeon)."]}